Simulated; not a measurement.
{"series": "Diffusion of Te along interfaces of Rh (fcc)", "what_changes": "the liner or cap", "about": "These values are gathered from the members' own records, and the series may have further members that aren't given here. A pair of members is compared in the methods that have both. The methods disagree on it if two put it in opposite orders, each by more than any stated margin, and it's otherwise too close to tell if one is within that margin. Signs are counted likewise. A percentage is null where the mean size is within the margin. Agreement between methods doesn't show that they're right.", "quantities": [{"quantity": "activation energy in the easiest direction, in eV", "methods_and_checks": ["r²SCAN forms and saddles in the DFT code, from a learned potential's search, with the other methods as single points on those structures, scaled to their own lattices. They're at 0 K, with one defect in a small periodic cell. Each activation energy counts from the lowest state in its own cell, so an interface that binds the mover can have a higher one than the crystal and still carry more. H, B, C, N and O were made to travel only as interstitials. Guests weren't tried inside the liner or cap. This sort missed its lab check, of activation energies along wires' interfaces. Differences between liners or caps were off by 0.39 eV, or 128% of their measured size. Real liners and caps are often amorphous, and ours are crystals."], "members": [{"member": "coincidence interface of Rh(111) with O-terminated α-quartz SiO2(0001)", "note": "For Te as an interstitial, or on a site beside an interstitial Rh atom, at the interface: the host can rebuild around it into a structure that is 0.35 eV lower in r²SCAN, at the relaxations' settings. That was set aside, so its forms here are only metastable, and a route through rebuilt ones might have a lower top.", "r²SCAN": 2.62, "PBEsol": 2.75, "RPBE": 2.43}, {"member": "coincidence interface of Rh(111) with Ti-terminated TiN(111)", "r²SCAN": 2.92, "PBEsol": 3.23, "RPBE": 2.74}, {"member": "coincidence interface of Rh(111) with β-Si3N4(0001)", "r²SCAN": 2.85, "PBEsol": 3.12, "RPBE": 2.61}], "agreement": {"margin": 0.05, "all methods": {"on_each_member's_sign": {"agree": 3, "disagree": 0}, "on_each_pair's_order": {"agree": 3, "disagree": 0}}, "PBEsol against r²SCAN": {"on_each_member's_sign": {"agree": 3, "disagree": 0}, "on_each_pair's_order": {"agree": 3, "disagree": 0}, "mean_difference": 0.237, "mean_absolute_difference_as_percent_of_the_mean_size": 8.5, "mean_absolute_difference_in_changes_between_members_as_percent_of_their_mean_size": 60.0}, "RPBE against r²SCAN": {"on_each_member's_sign": {"agree": 3, "disagree": 0}, "on_each_pair's_order": {"agree": 3, "disagree": 0}, "mean_difference": -0.203, "mean_absolute_difference_as_percent_of_the_mean_size": 7.3, "mean_absolute_difference_in_changes_between_members_as_percent_of_their_mean_size": 20.0}}}, {"quantity": "segregation energy of the lowest state, in eV (negative where it's bound)", "methods_and_checks": ["r²SCAN forms and saddles in the DFT code, from a learned potential's search, with the other methods as single points on those structures, scaled to their own lattices. They're at 0 K, with one defect in a small periodic cell. Each activation energy counts from the lowest state in its own cell, so an interface that binds the mover can have a higher one than the crystal and still carry more. H, B, C, N and O were made to travel only as interstitials. Guests weren't tried inside the liner or cap. This sort missed its lab check, of activation energies along wires' interfaces. Differences between liners or caps were off by 0.39 eV, or 128% of their measured size. Real liners and caps are often amorphous, and ours are crystals."], "members": [{"member": "coincidence interface of Rh(111) with O-terminated α-quartz SiO2(0001)", "note": "For Te as an interstitial, or on a site beside an interstitial Rh atom, at the interface: the host can rebuild around it into a structure that is 0.35 eV lower in r²SCAN, at the relaxations' settings. That was set aside, so its forms here are only metastable, and a route through rebuilt ones might have a lower top.", "r²SCAN": -1.59, "PBEsol": -1.56, "RPBE": -1.64}, {"member": "coincidence interface of Rh(111) with Ti-terminated TiN(111)", "r²SCAN": -0.33, "PBEsol": -0.32, "RPBE": -0.34}, {"member": "coincidence interface of Rh(111) with β-Si3N4(0001)", "r²SCAN": -1.22, "PBEsol": -1.2, "RPBE": -1.16}], "agreement": {"margin": 0.05, "all methods": {"on_each_member's_sign": {"agree": 3, "disagree": 0}, "on_each_pair's_order": {"agree": 3, "disagree": 0}}, "PBEsol against r²SCAN": {"on_each_member's_sign": {"agree": 3, "disagree": 0}, "on_each_pair's_order": {"agree": 3, "disagree": 0}, "mean_difference": 0.02, "mean_absolute_difference_as_percent_of_the_mean_size": 1.9, "mean_absolute_difference_in_changes_between_members_as_percent_of_their_mean_size": 1.6}, "RPBE against r²SCAN": {"on_each_member's_sign": {"agree": 3, "disagree": 0}, "on_each_pair's_order": {"agree": 3, "disagree": 0}, "mean_difference": 0.0, "mean_absolute_difference_as_percent_of_the_mean_size": 3.8, "mean_absolute_difference_in_changes_between_members_as_percent_of_their_mean_size": 8.7}}}, {"quantity": "activation energy in the easiest direction less the perfect crystal's, in eV", "methods_and_checks": ["r²SCAN forms and saddles in the DFT code, from a learned potential's search, with the other methods as single points on those structures, scaled to their own lattices. They're at 0 K, with one defect in a small periodic cell. Each activation energy counts from the lowest state in its own cell, so an interface that binds the mover can have a higher one than the crystal and still carry more. H, B, C, N and O were made to travel only as interstitials. Guests weren't tried inside the liner or cap. This sort missed its lab check, of activation energies along wires' interfaces. Differences between liners or caps were off by 0.39 eV, or 128% of their measured size. Real liners and caps are often amorphous, and ours are crystals."], "members": [{"member": "coincidence interface of Rh(111) with O-terminated α-quartz SiO2(0001)", "note": "For Te as an interstitial, or on a site beside an interstitial Rh atom, at the interface: the host can rebuild around it into a structure that is 0.35 eV lower in r²SCAN, at the relaxations' settings. That was set aside, so its forms here are only metastable, and a route through rebuilt ones might have a lower top.", "r²SCAN": -0.52, "PBEsol": -0.76, "RPBE": -0.48}, {"member": "coincidence interface of Rh(111) with Ti-terminated TiN(111)", "r²SCAN": -0.22, "PBEsol": -0.28, "RPBE": -0.17}, {"member": "coincidence interface of Rh(111) with β-Si3N4(0001)", "r²SCAN": -0.28, "PBEsol": -0.39, "RPBE": -0.3}], "agreement": {"margin": 0.05, "all methods": {"on_each_member's_sign": {"agree": 3, "disagree": 0}, "on_each_pair's_order": {"agree": 3, "disagree": 0}}, "PBEsol against r²SCAN": {"on_each_member's_sign": {"agree": 3, "disagree": 0}, "on_each_pair's_order": {"agree": 3, "disagree": 0}, "mean_difference": -0.137, "mean_absolute_difference_as_percent_of_the_mean_size": 40.2, "mean_absolute_difference_in_changes_between_members_as_percent_of_their_mean_size": 60.0}, "RPBE against r²SCAN": {"on_each_member's_sign": {"agree": 3, "disagree": 0}, "on_each_pair's_order": {"agree": 3, "disagree": 0}, "mean_difference": 0.0233, "mean_absolute_difference_as_percent_of_the_mean_size": 10.8, "mean_absolute_difference_in_changes_between_members_as_percent_of_their_mean_size": 23.3}}}, {"quantity": "activation energy of that mover's dilute flux in the easiest direction less the perfect crystal's, in eV (with the segregation energy counted)", "methods_and_checks": ["r²SCAN forms and saddles in the DFT code, from a learned potential's search, with the other methods as single points on those structures, scaled to their own lattices. They're at 0 K, with one defect in a small periodic cell. Each activation energy counts from the lowest state in its own cell, so an interface that binds the mover can have a higher one than the crystal and still carry more. H, B, C, N and O were made to travel only as interstitials. Guests weren't tried inside the liner or cap. This sort missed its lab check, of activation energies along wires' interfaces. Differences between liners or caps were off by 0.39 eV, or 128% of their measured size. Real liners and caps are often amorphous, and ours are crystals."], "members": [{"member": "coincidence interface of Rh(111) with O-terminated α-quartz SiO2(0001)", "note": "For Te as an interstitial, or on a site beside an interstitial Rh atom, at the interface: the host can rebuild around it into a structure that is 0.35 eV lower in r²SCAN, at the relaxations' settings. That was set aside, so its forms here are only metastable, and a route through rebuilt ones might have a lower top.", "r²SCAN": -2.11, "PBEsol": -2.32, "RPBE": -2.12}, {"member": "coincidence interface of Rh(111) with Ti-terminated TiN(111)", "r²SCAN": -0.54, "PBEsol": -0.6, "RPBE": -0.5}, {"member": "coincidence interface of Rh(111) with β-Si3N4(0001)", "r²SCAN": -1.5, "PBEsol": -1.59, "RPBE": -1.46}], "agreement": {"margin": 0.05, "all methods": {"on_each_member's_sign": {"agree": 3, "disagree": 0}, "on_each_pair's_order": {"agree": 3, "disagree": 0}}, "PBEsol against r²SCAN": {"on_each_member's_sign": {"agree": 3, "disagree": 0}, "on_each_pair's_order": {"agree": 3, "disagree": 0}, "mean_difference": -0.12, "mean_absolute_difference_as_percent_of_the_mean_size": 8.7, "mean_absolute_difference_in_changes_between_members_as_percent_of_their_mean_size": 9.6}, "RPBE against r²SCAN": {"on_each_member's_sign": {"agree": 3, "disagree": 0}, "on_each_pair's_order": {"agree": 3, "disagree": 0}, "mean_difference": 0.0233, "mean_absolute_difference_as_percent_of_the_mean_size": 2.2, "mean_absolute_difference_in_changes_between_members_as_percent_of_their_mean_size": 3.2}}}]}